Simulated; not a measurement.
{"property": "energy of slip along a plane", "host": "Si", "host_structure": "hexagonal-diamond", "slip": "slip by 1/3[-1 2 -1 0] on (1 0 -1 0)", "series": ["The slip by 1/3[-1 2 -1 0] on (1 0 -1 0) in hexagonal-diamond crystals", "Slip in hexagonal-diamond Si"], "definition": "It's the generalised stacking-fault energy: the excess over the perfect crystal, for each unit of area, as the crystal above a plane slips on that below. Its highest value is the unstable fault energy, and isn't a dislocation's Peierls barrier. On the straight path the atoms and the cell relax only along the normal. Its second half mirrors its first. No atom relaxes along the vector, and the plane keeps its smallest cell, so a lower route may exist. Where the plane has unlike gaps between its layers of atoms, the curve is for one of them, which the structure shows.", "method": "r²SCAN, with plane waves and PAW, in a leaning periodic cell of 28 atoms with no vacuum, and one slip plane in its 23 Å. The learned potential PET-MAD mapped 143 shifts, up to 1.3 Å to either side of the straight path. It found no route over 4% lower, and r²SCAN's top fell by under 2% when it was shaken and freed sideways. The plane waves faded out smoothly about a cutoff of 300 eV, with Gaussian smearing of 0.05 eV, and energies are taken to zero width. It was relaxed on 7×4×1 k-points, and its energy is on 12×7×1. The DFT code's search for lower electronic states ran on each final structure, and included magnetic ones. HSE06, PBEsol and LDA repeated the highest points as single points on r²SCAN's structures, at 300, 300 and 300 eV. The structures were scaled by 0.998 for PBEsol and 0.992 for LDA, which brings the pure host to that functional's own volume. HSE06 took the coarser mesh, and its energies add r²SCAN's change from that to the finer one. There is no spin–orbit coupling, and no vibration or temperature. Neighbours are listed out to 2.87 Å, or to 1.22 times the nearest one's distance if that is more.", "known_errors": "The energy of slip hasn't been checked against measurements. Cells half as long again moved six curves' tops by 0.3% on average. A search on a wider grid, with about four times the points, found no lower unbroken path for any of 20 curves drawn at random.", "geometry_r2SCAN": {"vector_in_the_printed_cells_ang": [-3.832, 0.0, 0.0], "its_length_ang": 3.832, "gap_between_the_atomic_planes_ang": 2.213}, "straight_path": {"highest_energy_mJ_per_m2": {"r2SCAN": 1880, "HSE06": 2000, "PBEsol": 1496, "LDA": 1526}, "agreement": "The methods agree on the sign. They span 504, or 29% of their mean size.", "its_share_of_the_vector": 0.5, "steepest_slope_r2SCAN_GPa": 16.06, "curve_r2SCAN": {"share_of_the_vector": [0.071, 0.143, 0.214, 0.286, 0.357, 0.429, 0.5], "energy_mJ_per_m2": [58.0, 234, 529, 934, 1369, 1744, 1880], "restoring_stress_GPa": [4.25, 8.59, 12.98, 15.9, 15.49, 10.16, 0.0], "expansion_along_the_normal_ang": [0.0, 0.0, -0.01, -0.01, 0.02, 0.04, 0.05], "gap_on_the_mesh_eV": [0.71, 0.5, 0.2, 0.0, 0.0, 0.0, 0.0], "shortest_distance_across_the_plane_ang": ["Si–Si 2.36", "Si–Si 2.38", "Si–Si 2.42", "Si–Si 2.48", "Si–Si 2.58", "Si–Si 2.74", "Si–Si 2.93"]}, "at_the_highest_point_r2SCAN": {"on_the_coarser_mesh_mJ_per_m2": 1914, "nearest_inequivalent_atoms": [{"element": "Si", "height_ang": -4.44, "neighbours_ang": "2 Si at 2.353, 1 Si at 2.371, 1 Si at 2.376", "bader_charge_e": -0.01}, {"element": "Si", "height_ang": -2.21, "neighbours_ang": "1 Si at 2.371, 1 Si at 2.376, 2 Si at 2.387", "bader_charge_e": 0.04}, {"element": "Si", "height_ang": -1.03, "neighbours_ang": "1 Si at 2.371, 2 Si at 2.387", "bader_charge_e": -0.04}], "cell_ang": [[3.832, 0.0, 0.0], [0.0, 6.342, 0.0], [0.0, 0.0, 23.285]], "atoms_ang": ["Si 0.000 6.332 1.078", "Si 0.000 3.961 1.078", "Si 1.916 3.161 2.186", "Si 1.916 0.790 2.186", "Si 1.916 6.332 4.400", "Si 1.916 3.961 4.400", "Si 0.000 3.161 5.508", "Si 0.000 0.790 5.508", "Si 0.000 6.332 7.744", "Si 0.000 3.961 7.744", "Si 1.916 3.161 8.921", "Si 1.916 0.790 8.921", "Si 0.000 6.332 10.983", "Si 0.000 3.961 10.983", "Si 1.916 3.161 12.160", "Si 1.916 0.790 12.160", "Si 1.916 6.332 14.397", "Si 1.916 3.961 14.397", "Si 0.000 3.161 15.504", "Si 0.000 0.790 15.504", "Si 0.000 6.332 17.719", "Si 0.000 3.961 17.719", "Si 1.916 3.161 18.827", "Si 1.916 0.790 18.827", "Si 1.916 6.332 21.040", "Si 1.916 3.961 21.040", "Si 0.000 3.161 22.150", "Si 0.000 0.790 22.150"]}}, "perfect_crystal_r2SCAN": {"space_group": "P6_3/mmc (194)", "unstrained_cell_to_which_the_indices_refer": {"a_ang": 3.832, "b_ang": 3.832, "c_ang": 6.342, "alpha": 90.0, "beta": 90.0, "gamma": 120.0}, "bulk_modulus_at_fixed_shape_and_sites_GPa": 97, "unstrained_gap_eV": 0.61, "atoms": [{"element": "Si", "neighbours_ang": "3 Si at 2.353, 1 Si at 2.371", "bader_charge_e": 0.0}]}, "run_times": ["r²SCAN relaxation of the perfect crystal, in the DFT code (4 atoms): 8 s on 8 vCPUs (AMD EPYC).", "a search of paths of slip on the learned potential PET-MAD (16 atoms): 39 s on 16 vCPUs (Intel Xeon).", "r²SCAN single points of the perfect crystal, in the DFT code (28 atoms): 128 s on 8 vCPUs (AMD EPYC 9755).", "r²SCAN relaxations and single points along a slip, in the DFT code, 8 runs (28 atoms): 26 to 89 s each on 16 vCPUs (AMD EPYC, Intel Xeon, Intel Xeon 6975P-C).", "HSE06 single points on r²SCAN's structures, in the DFT code (28 atoms): 108 s on 16 vCPUs (Intel Xeon).", "PBEsol search for the perfect crystal's volume, in the DFT code (4 atoms): 22 s on 8 vCPUs (Intel Xeon).", "PBEsol single points on r²SCAN's structures, in the DFT code (28 atoms): 35 s on 16 vCPUs (Intel Xeon).", "LDA search for the perfect crystal's volume, in the DFT code (4 atoms): 8 s on 8 vCPUs (Intel Xeon).", "LDA single points on r²SCAN's structures, in the DFT code (28 atoms): 32 s on 16 vCPUs (Intel Xeon)."]}